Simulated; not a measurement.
{"formula": "Ca5As8", "space_group": "C2/m", "property": "orbital make-up of the electronic states", "method": {"name": "r²SCAN+rVV10, with Löwdin's projections of the states", "program": "our DFT code", "known_error": "In our tests on 61 crystals, our DFT code and VASP agreed within 0.05 eV on a centre and 1 point on a share nine times in ten, but another choice of orbitals often changes a share by 10 to 60% of itself, and typically moves a centre by 0.1 eV, or by 0.3 for an early metal's d and 0.7 for a metal's p."}, "notes": ["Our DFT code projects the states on free atoms' orbitals, made orthogonal by Löwdin's method, and our own script averages over energy, so counts and shares are approximate.", "A shell's centre is the mean energy of the middle 80% of its filled states, over all its element's atoms, and its marks are the means around their 10% and 90% points. Its count includes its share of the bonds, so a formally empty shell has one too.", "Energies are from the valence-band top, and states are counted down to −17 eV. A shell may have gaps between its marks, so its centre is a mean and needn't be a level. Weight in a distant band can pull a mark far out, and the centre too.", "The shares of the highest filled and the lowest empty state are means over any states that are degenerate with them. Those within 0.3 eV can differ, since a flatter band nearby can outweigh that state.", "The rest of the states lies in shells that aren't named, such as most elements' outer s, or in no orbital, as between the atoms. Most metals' empty p shells aren't projected on, so their neighbours' counts and shares take in part of that weight.", "The empty d shell of Ca is projected on for the shares, and not for the counts.", "The d shell of Ca is wide enough to take in part of the neighbours' states, so its weight in the filled states can be too high."], "caution": "The crystal's structure or ground state is in some doubt; see the notes after the results.", "values": {"filled_shells": {"As 4s": {"electrons_per_atom": 1.7, "centre_eV": -10.28, "lower_mark_eV": -13.7, "upper_mark_eV": -6.2}, "As 4p": {"electrons_per_atom": 4.1, "centre_eV": -2.22, "lower_mark_eV": -6.3, "upper_mark_eV": -0.6}}, "shares_within_0.3_eV_of_the_valence_band_top_percent": {"As 4p": 87, "Ca 3d": 10, "As 4s": 1, "the rest": 3}, "shares_within_0.3_eV_of_the_conduction_band_bottom_percent": {"As 4p": 43, "Ca 3d": 33, "As 4s": 17, "the rest": 7}, "shares_of_the_highest_filled_state_percent": {"As 4p": 92, "Ca 3d": 4, "the rest": 3}, "shares_of_the_lowest_empty_state_percent": {"Ca 3d": 42, "As 4p": 39, "As 4s": 12, "the rest": 7}}, "structure": {"cell": {"a": 7.152, "b": 12.343, "c": 7.767, "beta": 107.89}, "sites": [["Ca", "2a", 0, 0, 0], ["Ca", "4g", 0, 0.3277, 0], ["Ca", "4h", 0, 0.1658, 0.5], ["As", "4i", 0.2596, 0, 0.7498], ["As", "4i", 0.4446, 0, 0.3295], ["As", "8j", 0.2439, 0.3376, 0.7467]], "relaxed_in": "r²SCAN+rVV10", "starting_structure": "a guess, made by putting other elements into another crystal's structure, and relaxing or resizing it with learned potentials"}, "ground_state": {"method": "r²SCAN+rVV10", "program": "our DFT code", "energy_above_hull_meV_per_atom": 17, "magnetic_order": "none"}, "notes_on_the_results": {"notes": ["The remaining notes are on the crystal's structure and ground state.", "At its size, the gap in r²SCAN+rVV10 is typically 20 to 40% too narrow, by our tests, and can be under half the real one."]}, "run_times": {"this_property": ["Our DFT code, r²SCAN+rVV10 single point with density of states, 2 runs (13 atoms, 100 k-points, 800-point k-mesh for the density of states): 46 to 79 s each on 16 vCPUs.", "Of these, the runs added for the analysis of the shells (methods run: r²SCAN+rVV10) used 21 vCPU-minutes.", "Of these, the runs added for the analysis of the band edges (methods run: r²SCAN+rVV10) used 12 vCPU-minutes.", "A calculation may also rest on runs that weren't added for it."]}}